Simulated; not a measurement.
{"formula": "MgS2O6F2", "space_group": "P-3", "property": "infrared spectrum", "method": {"name": "r²SCAN+rVV10, from the harmonic vibrations at Γ and the Born charges, with the response to a field in r²SCAN", "program": "dft", "known_error": "In our tests of r²SCAN on 200 measured infrared and Raman lines of 41 crystals, half of the frequencies were within 1.6% and nine in ten within 7%, soft ones worst, but no intensity was compared with a measurement."}, "notes": ["By symmetry, the optical modes are 5Ag + 5Eg, seen in Raman spectra alone; and 5Au + 5Eu, seen in infrared spectra alone.", "Only a few kinds of bond are examined in naming a mode's motion, so it may also stretch others.", "The lines are at their harmonic, transverse frequencies. Stability away from Γ wasn't calculated. Intensities are areas, averaged over directions and for a mole of the formula as it's written. A relative one has the largest as 100, and is null where symmetry forbids the line. Brackets give the direction of the field that is absorbed. Only the main shares of the kinetic energy are given.", "The remaining notes are on the crystal's structure and ground state.", "The gap in r²SCAN+rVV10 is typically 20 to 30% too narrow, by our tests."], "values": {"infrared_active_lines": 10, "strongest_line_cm-1": 1280, "its_intensity_km_per_mol": 2867, "total_intensity_km_per_mol": 5128, "highest_polar_longitudinal_frequency_cm-1": 1371, "lines": [{"frequency_cm-1": 97, "symmetry": "Eg", "relative_intensity": null, "raman_active": true, "kinetic_energy": "O 65%, F 19%, S 15%", "motion": "turns SO₃F groups"}, {"frequency_cm-1": 129, "symmetry": "Eu (⊥ c)", "relative_intensity": 0, "raman_active": false, "kinetic_energy": "O 55%, F 42%", "motion": "turns SO₃F groups"}, {"frequency_cm-1": 147, "symmetry": "Ag", "relative_intensity": null, "raman_active": true, "kinetic_energy": "O 68%, S 20%", "motion": "shifts SO₃F groups"}, {"frequency_cm-1": 161, "symmetry": "Eg", "relative_intensity": null, "raman_active": true, "kinetic_energy": "F 47%, O 37%, S 15%", "motion": "shifts SO₃F groups"}, {"frequency_cm-1": 174, "symmetry": "Au (∥ c)", "relative_intensity": 0, "raman_active": false, "kinetic_energy": "O 92%", "motion": "turns SO₃F groups"}, {"frequency_cm-1": 234, "symmetry": "Ag", "relative_intensity": null, "raman_active": true, "kinetic_energy": "O 75%, S 15%", "motion": "turns SO₃F groups"}, {"frequency_cm-1": 308, "symmetry": "Eu (⊥ c)", "relative_intensity": 20, "raman_active": false, "kinetic_energy": "Mg 75%", "motion": "stretches Mg–O"}, {"frequency_cm-1": 367, "symmetry": "Au (∥ c)", "relative_intensity": 7, "raman_active": false, "kinetic_energy": "Mg 80%", "motion": "stretches Mg–O"}, {"frequency_cm-1": 424, "symmetry": "Eu (⊥ c)", "relative_intensity": 5, "raman_active": false, "kinetic_energy": "O 73%, F 18%", "motion": "bends SO₃F groups"}, {"frequency_cm-1": 429, "symmetry": "Eg", "relative_intensity": null, "raman_active": true, "kinetic_energy": "O 74%, F 24%", "motion": "bends SO₃F groups"}, {"frequency_cm-1": 549, "symmetry": "Au (∥ c)", "relative_intensity": 6, "raman_active": false, "kinetic_energy": "O 59%, F 22%, S 20%", "motion": "bends SO₃F groups"}, {"frequency_cm-1": 561, "symmetry": "Ag", "relative_intensity": null, "raman_active": true, "kinetic_energy": "O 60%, F 29%", "motion": "bends SO₃F groups"}, {"frequency_cm-1": 601, "symmetry": "Eg", "relative_intensity": null, "raman_active": true, "kinetic_energy": "O 67%, S 24%", "motion": "bends SO₃F groups"}, {"frequency_cm-1": 612, "symmetry": "Eu (⊥ c)", "relative_intensity": 6, "raman_active": false, "kinetic_energy": "O 63%, S 24%", "motion": "bends SO₃F groups"}, {"frequency_cm-1": 808, "symmetry": "Au (∥ c)", "relative_intensity": 20, "raman_active": false, "kinetic_energy": "F 55%, S 40%", "motion": "stretches S–F"}, {"frequency_cm-1": 844, "symmetry": "Ag", "relative_intensity": null, "raman_active": true, "kinetic_energy": "F 48%, S 39%", "motion": "stretches S–F"}, {"frequency_cm-1": 1114, "symmetry": "Au (∥ c)", "relative_intensity": 14, "raman_active": false, "kinetic_energy": "O 90%", "motion": "stretches S–O symmetrically"}, {"frequency_cm-1": 1138, "symmetry": "Ag", "relative_intensity": null, "raman_active": true, "kinetic_energy": "O 85%", "motion": "stretches S–O symmetrically"}, {"frequency_cm-1": 1270, "symmetry": "Eg", "relative_intensity": null, "raman_active": true, "kinetic_energy": "O 56%, S 44%", "motion": "stretches S–O antisymmetrically"}, {"frequency_cm-1": 1280, "symmetry": "Eu (⊥ c)", "relative_intensity": 100, "raman_active": false, "kinetic_energy": "O 57%, S 43%", "motion": "stretches S–O antisymmetrically"}]}, "structure": {"cell": {"a": 5.038, "c": 6.515}, "sites": [["Mg", "1a", 0, 0, 0], ["S", "2d", "1/3", "2/3", 0.2345], ["O", "6g", 0.0851, 0.3654, 0.1827], ["F", "2d", "1/3", "2/3", 0.4734]], "relaxed_in": "r²SCAN+rVV10", "starting_structure": "a guess, made by putting other elements into another crystal's structure, and relaxing or resizing it with learned potentials"}, "ground_state": {"method": "r²SCAN+rVV10", "program": "dft", "energy_above_hull_meV_per_atom": 0, "magnetic_order": "none"}, "notes_on_the_results": {"notes": ["The Born charges, as means over directions and each element's atoms, are 2.32 for Mg, 3.39 for S, −1.25 for O and −0.80 for F. A line's dipole needn't follow from the mean Born charges, since their principal values run from −2.07 to −0.76 for O and from −1.54 to −0.43 for F."]}, "run_times": {"this_property": ["r²SCAN+rVV10 finite-difference Γ-point phonons with their ground state (11 atoms, 81 k-points): 29 s on 16 vCPUs (AMD EPYC).", "r²SCAN DFPT permittivity and Born charges with their ground state (11 atoms, 81 k-points, further k-points of its own for the field's response): 8 s on 16 vCPUs (AMD EPYC).", "Together these used 9.9 vCPU-minutes."]}}